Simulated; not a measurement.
{"material": "Fm-3m CrN(100) on I4₁/amd TaBO₄(100)", "family": "junctions of semiconductors and insulators", "design": {"substrate": "TaBO4", "film": "CrN", "fit": 1}, "method": "One abrupt interface between two stoichiometric slabs in vacuum, at 0 K, with the film strained to the substrate. Indices are on the axes of each space group's standard setting. Each crystal was relaxed beforehand in r²SCAN+rVV10 in VASP. The learned potential PET-MAD ranked its faces and endings, and with D3 chose the arrangement, and but for magnetic metals and some other magnets set the film's thinning and inner displacements and each slab's far face, which DFT holds as they are. r²SCAN+rVV10 in our DFT code (PAW, 480 eV, dipole correction) relaxed up to 6 Å on each side of the interface, and the same atoms of each slab alone, for up to three pairs of endings. The values are those of the pair with the highest work of separation less the cost of its two cuts, which is the potential's less what the bare slabs gain in DFT. Band edges are those of the unstrained bulk crystals in HSE06, plus any spin–orbit shift from r²SCAN in VASP, lined up by the atoms' potentials in each slab's middle, and followed to the interface along any field there.", "check_against_measurements": {"summary": "The valence offsets were compared with published measurements on 103 pairs, whatever face was measured, and the conduction offsets on 40, many of them derived from measured gaps. They were 0.91 and 0.93 eV off (root mean square). Half of the valence offsets were within 0.38 eV, but 19 missed by over 1 eV, and the worst by 3.9 eV. Sorted afterwards, those with a face that is said to be made neutral by a partly filled plane, or with a warning of a field, did no better than predicting no change, and those with a gap of over 6 eV were about 1.2 eV off. The work and the dipole are unchecked. About a fifth of the library was added after this comparison: most of its magnets, ordered alloys and semimetals, every crystal of over 24 atoms, and those with Pr, Nd or a noble gas.", "properties": {"valence offset": {"bar": "missed, with a mean error in a change of 0.92 eV, against a bar of 0.35 and 1.76 for predicting no change", "least_change_taken_as_resolved": "0.95 eV"}, "conduction offset": {"bar": "missed, with a mean error in a change of 0.70 eV, against a bar of 0.35 and 1.42 for predicting no change", "least_change_taken_as_resolved": "0.95 eV"}}}, "known_limit": "Our DFT code often warns that a k-mesh, which is shifted off Γ, lacks the crystal's symmetry. For 107 bulk crystals with that warning, the HSE06 gaps were within 0.1 eV of VASP's. Its effect on the slabs is untested.", "warnings": ["Real CrN has another antiferromagnetic order than this one.", "HSE06 can miss a magnet's gap by over 1 eV. It makes those of iron(III)'s and chromium(III)'s oxides too wide, and those of manganese(II)'s compounds too narrow.", "Nothing tests how far the two crystals would react in time, or whether this interface could be grown. Other faces, endings or oxygen contents can give very different values."], "caution": "Some of these results are doubtful; see the notes after them.", "substrate": {"formula": "TaBO4", "space_group": "I4_1/amd", "lattice_lengths_A": [6.203, 6.203, 5.486], "face": "(100)", "cells_in_the_ending": 1, "outer_planes_before_relaxing": "O₂, Ta₂B₂O₄ at 1.1 Å, O₂ at 2.2 Å", "on_the_relaxed_bare_face": "each element's outermost atom lies at a depth of 0.0 Å for O, 1.0 Å for B and 1.1 Å for Ta", "hse06_gap_eV": 5.29, "r2scan_rvv10_gap_without_spin_orbit_coupling_eV": 4.11, "spin_orbit_coupling_included": true, "bare_ionisation_energy_eV": 9.02, "bare_electron_affinity_eV": 3.73}, "film": {"formula": "CrN", "space_group": "Fm-3m", "lattice_lengths_A": [4.15, 4.15, 4.15], "face": "(100)", "cells_in_the_ending": 1, "outer_planes_before_relaxing": "Cr₂N₂, Cr₂N₂ at 2.1 Å", "on_the_relaxed_bare_face": "each element's outermost atom lies at a depth of 0.0 Å for N and 0.1 Å for Cr", "space_group_note": "The group is that without the spins. The cell was relaxed in a magnetic order of lower symmetry.", "note": "The lattice lengths are the unstrained crystal's, and the bare levels the strained film's.", "hse06_gap_eV": 1.62, "r2scan_rvv10_gap_without_spin_orbit_coupling_eV": 0.29, "spin_orbit_coupling_included": false, "bare_ionisation_energy_eV": 4.89, "bare_electron_affinity_eV": 3.27}, "fit": "2 cells of CrN(100) on 1 of TaBO₄(100), with [01-1] along [001], in 34.0 Å² and 160 atoms; the film is strained by +3.9% and −4.8% in the plane and +0.5% along its normal", "values": {"valence_offset_eV": 2.87, "conduction_offset_eV": -0.8, "work_of_separation_J_per_m2": 1.29, "shortest_distance_across_A": 1.97, "interface_dipole_eV": -1.26, "alignment": "straddling (type I), with the lower conduction edge in CrN and the higher valence edge in CrN"}, "standard_errors": {}, "definitions": {"valence_offset_eV": "The film's valence edge less the substrate's.", "conduction_offset_eV": "The film's conduction edge less the substrate's.", "work_of_separation_J_per_m2": "The energy to part the interface into two relaxed slabs, with the film still strained.", "shortest_distance_across_A": "The shortest distance between an atom of the substrate and one of the film.", "interface_dipole_eV": "How far joining raises the film's levels against the substrate's, from where a common vacuum level puts them."}, "search": ["the learned potential PET-MAD, with D3's dispersion, relaxed 32 placings, and has a work of separation of 1.02 J/m² for this one", "TaBO₄ ends, before relaxing and in one cell of its face, in O₂, Ta₂B₂O₄ at 1.1 Å, O₂ at 2.2 Å", "CrN ends, before relaxing and in one cell of its face, in Cr₂N₂, Cr₂N₂ at 2.1 Å", "the potential has no spin, and was given Al in place of Cr", "in the search, magnetic CrN kept its bulk's structure throughout"], "other_endings": [], "bonding": "shortest distance across 1.97 Å (Cr–O, the film's atom first); contacts within 1.17 times their covalent radii and 0.7 Å of both atoms' shortest: Cr–O 5.9 per nm² at 1.97 Å, Cr–Ta 5.9 per nm² at 3.21–3.28 Å", "magnetism": ["bulk CrN is antiferromagnetic, with 2.8 µB on Cr, which came lowest from 3 collinear starts in VASP's r²SCAN before it was relaxed, by 23 meV for each magnetic atom; longer and non-collinear orders weren't tried, and the real crystal's may differ", "in our DFT code's spheres, which differ from VASP's, its magnetic atoms nearest the interface have 2.2 to 2.4 µB on Cr, against 2.3 µB on Cr at the bare face; inside the slab they have 2.3 µB on Cr", "CrN's cells are counted as magnetic ones, and its slab's moments needn't cancel", "with spins started as in the bulk, the joined cell has −0.8 µB, and its parts 0.0"], "moments_of_the_structures_atoms_bohr_magnetons": [-0.0, 0.0, 0.0, 0.0, 0.0, 0.0, -0.0, 0.0, 0.0, 0.0, 0.0, 0.0, -0.0, -0.0, -0.0, -0.0, -0.0, -0.0, -0.0, -0.0, -0.0, -0.0, 0.0, -0.0, 0.0, 0.0, -0.0, -0.0, -0.0, -0.0, -0.0, -0.0, 0.0, -0.0, -0.0, -0.0, -0.0, -0.0, -0.0, -0.0, -0.0, -0.0, -0.0, -0.0, -0.0, -0.0, -0.0, -0.0, -0.0, -0.0, -0.0, -0.0, -0.0, -0.0, -0.0, -0.0, -0.0, -0.0, -0.01, -0.01, -0.01, -0.0, -0.08, -0.11, 0.0, 0.0, -0.01, -0.0, -0.01, -0.0, -0.0, -0.0, 2.4, -0.01, -2.4, 0.01, 2.33, 0.04, -2.33, -0.04, 2.34, -0.0, -2.35, 0.0, 2.34, -0.0, -2.34, 0.0, 2.34, 0.0, -2.34, -0.0, 2.34, 0.0, -2.34, 0.0, 2.34, 0.0, -2.34, 0.0, 2.31, 0.01, -2.31, 0.0, 2.31, 0.02, -2.31, 0.0, 2.21, 0.03, -2.2, 0.04, 2.26, 0.07, -2.44, 0.03, 2.4, -0.01, -2.4, 0.01, 2.33, 0.04, -2.33, -0.04, 2.34, -0.0, -2.35, 0.0, 2.34, -0.0, -2.34, 0.0, 2.34, 0.0, -2.34, -0.0, 2.34, 0.0, -2.34, -0.0, 2.34, 0.0, -2.34, 0.0, 2.31, 0.01, -2.31, 0.0, 2.29, 0.02, -2.31, 0.0, 2.21, 0.03, -2.2, 0.01, 2.25, 0.07, -2.35, 0.03], "structure": {"cell_A": [[5.486, 0.0, 0.0], [0.0, 6.203, 0.0], [0.0, 0.0, 53.76]], "symbols": "O O Ta Ta B B O O O O O O O O Ta Ta B B O O O O O O O O Ta Ta B B O O O O O O O O Ta Ta B B O O O O O O O O Ta Ta B B O O O O O O O O Ta Ta B B O O O O O O Cr N Cr N Cr N Cr N Cr N Cr N Cr N Cr N Cr N Cr N Cr N Cr N Cr N Cr N Cr N Cr N Cr N Cr N Cr N Cr N Cr N Cr N Cr N Cr N Cr N Cr N Cr N Cr N Cr N Cr N Cr N Cr N Cr N Cr N Cr N Cr N Cr N Cr N Cr N Cr N Cr N Cr N Cr N Cr N", "substrate_atoms": 72, "positions_from_the_learned_potential_A": [[4.41, 3.1, 6.57], [5.2, 0.0, 6.57], [1.28, 6.2, 7.7], [2.83, 3.1, 7.7], [5.47, 3.1, 7.53], [4.14, 6.2, 7.53], [1.0, 2.02, 7.52], [3.12, 1.08, 7.52], [1.0, 4.18, 7.52], [3.12, 5.12, 7.52], [5.03, 6.2, 8.8], [4.58, 3.1, 8.8], [1.77, 6.2, 9.65], [2.35, 3.1, 9.65], [4.13, 3.1, 10.77], [5.48, 6.2, 10.77], [2.74, 6.2, 10.77], [1.38, 3.1, 10.77], [3.69, 5.09, 10.78], [0.42, 4.21, 10.78], [3.69, 1.11, 10.78], [0.42, 1.99, 10.78], [2.33, 3.1, 11.88], [1.78, 0.0, 11.88], [4.53, 3.1, 12.76], [5.08, 0.0, 12.76], [1.37, 0.0, 13.87], [2.74, 3.1, 13.87], [0.0, 3.1, 13.87], [4.11, 0.0, 13.87], [0.96, 1.99, 13.87], [3.15, 1.11, 13.87], [0.96, 4.21, 13.87], [3.15, 5.09, 13.87], [5.08, 0.0, 14.98], [4.53, 3.1, 14.98], [1.78, 0.0, 15.86], [2.33, 3.1, 15.86], [4.11, 3.1, 16.97], [0.0, 0.0, 16.97], [2.74, 0.0, 16.97], [1.37, 3.1, 16.97], [3.7, 5.09, 16.97], [0.41, 4.21, 16.97], [3.7, 1.11, 16.97], [0.41, 1.99, 16.97], [2.33, 3.1, 18.08], [1.78, 0.0, 18.08], [4.53, 3.1, 18.96], [5.08, 0.0, 18.96], [1.39, 6.2, 20.05], [2.72, 3.1, 20.05], [5.48, 3.1, 20.06], [4.12, 0.0, 20.06], [0.95, 1.99, 20.08], [3.17, 1.11, 20.08], [0.95, 4.21, 20.08], [3.17, 5.09, 20.08], [5.1, 0.0, 21.2], [4.51, 3.1, 21.2], [1.82, 6.2, 22.07], [2.29, 3.1, 22.06], [4.05, 3.1, 23.11], [0.07, 6.2, 23.11], [2.74, 6.2, 23.27], [1.38, 3.1, 23.26], [3.74, 5.11, 23.27], [0.37, 4.19, 23.27], [3.74, 1.09, 23.27], [0.38, 2.01, 23.26], [2.35, 3.1, 24.3], [1.76, 6.2, 24.31], [3.81, 3.1, 47.19], [5.18, 1.55, 47.19], [1.07, 3.1, 47.19], [2.44, 1.55, 47.19], [5.28, 1.55, 45.11], [1.17, 3.1, 45.11], [2.54, 1.55, 45.11], [3.91, 3.1, 45.11], [1.27, 3.1, 43.03], [2.64, 1.55, 43.03], [4.01, 3.1, 43.03], [5.38, 1.55, 43.03], [2.74, 1.55, 40.94], [4.11, 3.1, 40.94], [5.48, 1.55, 40.94], [1.37, 3.1, 40.94], [4.21, 3.1, 38.86], [0.09, 1.55, 38.86], [1.47, 3.1, 38.86], [2.84, 1.55, 38.86], [0.19, 1.55, 36.78], [1.57, 3.1, 36.78], [2.94, 1.55, 36.78], [4.31, 3.1, 36.78], [1.67, 3.1, 34.69], [3.04, 1.55, 34.69], [4.41, 3.1, 34.69], [0.29, 1.55, 34.69], [3.14, 1.55, 32.61], [4.51, 3.1, 32.61], [0.39, 1.55, 32.61], [1.76, 3.1, 32.61], [4.61, 3.1, 30.53], [0.49, 1.55, 30.53], [1.86, 3.1, 30.53], [3.24, 1.55, 30.53], [0.59, 1.55, 28.44], [1.96, 3.1, 28.44], [3.33, 1.55, 28.44], [4.71, 3.1, 28.44], [2.06, 6.2, 26.36], [3.43, 1.55, 26.36], [4.81, 6.2, 26.36], [0.69, 1.55, 26.36], [3.81, 6.2, 47.19], [5.18, 4.65, 47.19], [1.07, 6.2, 47.19], [2.44, 4.65, 47.19], [5.28, 4.65, 45.11], [1.17, 6.2, 45.11], [2.54, 4.65, 45.11], [3.91, 6.2, 45.11], [1.27, 6.2, 43.03], [2.64, 4.65, 43.03], [4.01, 6.2, 43.03], [5.38, 4.65, 43.03], [2.74, 4.65, 40.94], [4.11, 6.2, 40.94], [5.48, 4.65, 40.94], [1.37, 6.2, 40.94], [4.21, 6.2, 38.86], [0.09, 4.65, 38.86], [1.47, 6.2, 38.86], [2.84, 4.65, 38.86], [0.19, 4.65, 36.78], [1.57, 6.2, 36.78], [2.94, 4.65, 36.78], [4.31, 6.2, 36.78], [1.67, 6.2, 34.69], [3.04, 4.65, 34.69], [4.41, 6.2, 34.69], [0.29, 4.65, 34.69], [3.14, 4.65, 32.61], [4.51, 6.2, 32.61], [0.39, 4.65, 32.61], [1.76, 6.2, 32.61], [4.61, 6.2, 30.53], [0.49, 4.65, 30.53], [1.86, 6.2, 30.53], [3.24, 4.65, 30.53], [0.59, 4.65, 28.44], [1.96, 6.2, 28.44], [3.33, 4.65, 28.44], [4.71, 6.2, 28.44], [2.06, 3.1, 26.36], [3.43, 4.65, 26.36], [4.81, 3.1, 26.36], [0.69, 4.65, 26.36]], "relaxed_positions_A": [[4.41, 3.1, 6.57], [5.2, 0.0, 6.57], [1.28, 6.2, 7.7], [2.83, 3.1, 7.7], [5.47, 3.1, 7.53], [4.14, 6.2, 7.53], [1.0, 2.02, 7.52], [3.12, 1.08, 7.52], [1.0, 4.18, 7.52], [3.12, 5.12, 7.52], [5.03, 6.2, 8.8], [4.58, 3.1, 8.8], [1.77, 6.2, 9.65], [2.35, 3.1, 9.65], [4.13, 3.1, 10.77], [5.48, 6.2, 10.77], [2.74, 6.2, 10.77], [1.38, 3.1, 10.77], [3.69, 5.09, 10.78], [0.42, 4.21, 10.78], [3.69, 1.11, 10.78], [0.42, 1.99, 10.78], [2.33, 3.1, 11.88], [1.78, 0.0, 11.88], [4.53, 3.1, 12.76], [5.08, 0.0, 12.76], [1.37, 0.0, 13.87], [2.74, 3.1, 13.87], [0.0, 3.1, 13.87], [4.11, 0.0, 13.87], [0.96, 1.99, 13.87], [3.15, 1.11, 13.87], [0.96, 4.21, 13.87], [3.15, 5.09, 13.87], [5.08, 0.0, 14.98], [4.53, 3.1, 14.98], [1.78, 0.0, 15.86], [2.33, 3.1, 15.86], [4.11, 3.1, 16.97], [0.0, 0.0, 16.97], [2.74, 0.0, 16.97], [1.37, 3.1, 16.97], [3.7, 5.09, 16.97], [0.41, 4.21, 16.97], [3.7, 1.11, 16.97], [0.41, 1.99, 16.97], [2.33, 3.1, 18.08], [1.78, 0.0, 18.08], [4.53, 3.1, 18.96], [5.08, 0.0, 18.96], [1.38, 6.2, 20.08], [2.74, 3.1, 20.07], [5.49, 3.1, 20.07], [4.12, -0.0, 20.07], [0.95, 1.99, 20.07], [3.16, 1.11, 20.07], [0.95, 4.21, 20.07], [3.16, 5.09, 20.07], [5.08, 0.0, 21.19], [4.52, 3.1, 21.19], [1.82, 6.2, 22.06], [2.3, 3.1, 22.05], [4.07, 3.1, 23.15], [0.05, 6.2, 23.17], [2.76, 6.2, 23.22], [1.37, 3.1, 23.23], [3.74, 5.1, 23.23], [0.38, 4.2, 23.25], [3.74, 1.1, 23.23], [0.38, 2.01, 23.25], [2.35, 3.1, 24.27], [1.79, 6.2, 24.27], [3.83, 3.1, 47.07], [5.2, 1.55, 47.07], [1.09, 3.1, 47.07], [2.46, 1.55, 47.07], [5.3, 1.55, 44.99], [1.19, 3.1, 44.99], [2.56, 1.55, 44.99], [3.93, 3.1, 44.99], [1.29, 3.1, 42.91], [2.66, 1.55, 42.91], [4.03, 3.1, 42.91], [5.4, 1.55, 42.91], [2.76, 1.55, 40.82], [4.13, 3.1, 40.82], [5.5, 1.55, 40.82], [1.38, 3.1, 40.82], [4.23, 3.1, 38.74], [0.11, 1.55, 38.74], [1.48, 3.1, 38.74], [2.86, 1.55, 38.74], [0.21, 1.55, 36.66], [1.58, 3.1, 36.66], [2.96, 1.55, 36.66], [4.33, 3.1, 36.66], [1.68, 3.1, 34.57], [3.05, 1.55, 34.57], [4.43, 3.1, 34.57], [0.31, 1.55, 34.57], [3.15, 1.55, 32.49], [4.53, 3.1, 32.49], [0.41, 1.55, 32.49], [1.78, 3.1, 32.49], [4.63, 3.1, 30.43], [0.52, 1.55, 30.45], [1.89, 3.1, 30.41], [3.26, 1.55, 30.45], [0.63, 1.55, 28.34], [2.01, 3.1, 28.36], [3.37, 1.54, 28.33], [4.74, 3.1, 28.36], [2.06, 6.2, 26.22], [3.48, 1.54, 26.35], [4.84, 6.2, 26.3], [0.71, 1.57, 26.35], [3.83, 6.2, 47.07], [5.2, 4.65, 47.07], [1.09, 6.2, 47.07], [2.46, 4.65, 47.07], [5.3, 4.65, 44.99], [1.19, 6.2, 44.99], [2.56, 4.65, 44.99], [3.93, 6.2, 44.99], [1.29, 6.2, 42.91], [2.66, 4.65, 42.91], [4.03, 6.2, 42.91], [5.4, 4.65, 42.91], [2.76, 4.65, 40.82], [4.13, 6.2, 40.82], [5.5, 4.65, 40.82], [1.38, 6.2, 40.82], [4.23, 6.2, 38.74], [0.11, 4.65, 38.74], [1.48, 6.2, 38.74], [2.86, 4.65, 38.74], [0.21, 4.65, 36.66], [1.58, 6.2, 36.66], [2.96, 4.65, 36.66], [4.33, 6.2, 36.66], [1.68, 6.2, 34.57], [3.05, 4.65, 34.57], [4.43, 6.2, 34.57], [0.31, 4.65, 34.57], [3.15, 4.65, 32.49], [4.53, 6.2, 32.49], [0.41, 4.65, 32.49], [1.78, 6.2, 32.49], [4.63, 6.2, 30.42], [0.52, 4.65, 30.45], [1.88, 6.2, 30.4], [3.26, 4.65, 30.45], [0.63, 4.65, 28.34], [2.01, 6.2, 28.35], [3.37, 4.66, 28.33], [4.75, 6.2, 28.38], [2.11, 3.1, 26.23], [3.48, 4.66, 26.35], [4.85, 3.1, 26.33], [0.71, 4.63, 26.35]], "largest_force_eV_per_A": 0.054}, "notes_on_the_results": {"warnings": ["The slab of CrN carries a field, by which its levels are put 0.18 eV higher at the interface than in its middle. The values are less sure for that.", "The joined cell has next to no gap in r²SCAN, so the offsets depend on how the states there are filled."]}, "run_times": ["structure search with the learned potential PET-MAD and D3 (160 atoms): 313 s on 16 vCPUs (Intel Xeon).", "r²SCAN+rVV10 potentials and edges of a bulk crystal in our DFT code, 2 runs (4 to 12 atoms): 5 to 7 s each on 16 vCPUs (AMD EPYC).", "HSE06 band edges of a bulk crystal in our DFT code, 2 runs (4 to 12 atoms): 8 to 26 s each on 16 vCPUs (AMD EPYC, Intel Xeon).", "r²SCAN+rVV10 relaxation of a slab in our DFT code, 3 runs (72 to 160 atoms): 93 to 4,015 s each on 16 vCPUs (Intel Xeon).", "r²SCAN+rVV10 single point of a slab in our DFT code, 3 runs (72 to 160 atoms): 30 to 441 s each on 16 vCPUs (Intel Xeon)."]}